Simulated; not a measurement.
{"formula": "Cs6TcP4", "space_group": "P6_3mc", "property": "altermagnetism and spin splitting", "method": {"name": "r²SCAN+rVV10", "program": "dft", "known_error": "Its classing of a given order agreed with a second analysis for all 137 antiferromagnets in our tests, so it is as sure as the calculated order and structure."}, "caution": "The crystal's structure or ground state is in some doubt; see the notes after the results.", "values": {"is_altermagnet": false, "largest_spin_moment_within_a_sphere_μB": 0.18}, "structure": {"cell": {"a": 10.706, "c": 8.548}, "sites": [["Cs", "6c", 0.144, 0.856, 0], ["Cs", "6c", 0.4635, 0.5365, 0.3099], ["Tc", "2b", "1/3", "2/3", 0.7086], ["P", "2b", "1/3", "2/3", 0.9729], ["P", "6c", 0.218, 0.782, 0.6247]], "relaxed_in": "r²SCAN+rVV10", "starting_structure": "a guess, made by putting other elements into another crystal's structure, and relaxing or resizing it with learned potentials"}, "ground_state": {"method": "r²SCAN+rVV10", "program": "dft", "energy_above_hull_meV_per_atom": 0, "magnetic_order": "antiferromagnetic", "kind_of_order_is_decided_in_this_method": false}, "notes_on_the_results": {"notes": ["In the calculated order, spins are opposed in 2/3 of the Tc–Tc pairs at 7.51 Å and in none at 8.55 Å. The real crystal's pattern can be another.", "It isn't an altermagnet, since a translation takes one spin's atoms to the other's, which makes the two spins' bands the same at every k-point. None of the orders that were searched is one.", "The remaining notes are on the crystal's structure and ground state.", "The magnetic order is undecided, since the lowest states are too close to rank with confidence. DFT often gives a metal weak moments that the real one lacks, so this one's may not be real.", "The ground state's Fermi level lies about 0.3 eV above a gap of about 0.4 eV, with 4 electrons between them for every 44 atoms."]}}